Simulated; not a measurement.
{"property": "local vibrational modes of a defect", "host": "diamond", "formula": "C", "defect": "N on a site of C paired with Si on a site of C", "symbol": "N_C–Si_C", "charge": "-1", "space_group_of_the_host": "Fd-3m", "series": ["Local modes of N on a site of C paired with another defect, in diamond", "Local modes of N_C–Si_C in diamond, by charge", "Local modes of N_C–Si_C(-1) across hosts"], "method": "Every value is calculated by DFT, and not measured, in the plane-wave PAW program VASP 6.6.1, and is in the meta-GGA r²SCAN unless it's under another method's name. The cell has 96 sites, on the lattice of r²SCAN in our DFT code, with one mean-value k-point, a cutoff of 500 eV and the PAW files C_GW_new, N_GW_new and Si. Its charge has a uniform background, and its forces no correction for that. Each run began with a rough one in PBEsol, from neutral atoms, whose mismatch in charge can set off a BRMIX warning there. The form and spin that it starts from were the lowest at this charge in HSE06, in a search of many sites, shapes and spins in our DFT code, on an earlier build, in which this charge is stable for some Fermi levels. That leaves out states whose carrier spreads into the host's bands. Such a search misses a lower form in about 4% of cases. r²SCAN relaxed that start, and moved each light atom (N#2 and Si#1) by ±0.02 Å along three axes. The other force constants began as the perfect supercell's in r²SCAN, with guessed springs for new bonds. Those that a local mode needs were then calculated, by further moves along it, until at least 95% of it lay along calculated moves. That analysis is by our own code. To compare methods, the screened hybrid HSE06 and the GGAs PBEsol and RPBE were each set to relax the defect in that cell, and to move it there along the highest of those modes, up to three (only the highest of a degenerate set), allowing for a small change in their shape. All keep that one lattice. Each method's own would change its values. There is no dispersion term, spin–orbit coupling, temperature or zero-point expansion of the lattice.", "lab_check": "For modes of heavier atoms, r²SCAN passed a check against 45 measured lines in semiconductors, with none in an oxide. It found no mode for one. Its harmonic values of the rest were 2.0% off on average and 9% at worst, and its changes between defects in one host were 8% off, with the right sign in 269 of the 270 that were over 3%. HSE06 was about 2% off, and PBEsol and RPBE 3 to 4% too low. Over both H and heavier atoms, 45 isotope shifts were 4.6% off. Most of the measured lines were read in abstracts, reviews and tables, and no mode in a gap of the host's bands was among them.", "known_error": "In 95 defects in oxides, nitrides and other crystals with wide gaps, a cell of about twice this size changed local modes by 0.5% on average and 2.6% at most, but for one that relaxed otherwise. A 2×2×2 k-mesh changed those of about 120 defects by 0.2% on average and 3% at most. Harder PAW files at 950 eV changed 115 defects' modes by 0.5% on average and 7% at most. Moving every atom changed three defects' by at most 0.2%. A mode near a band's edge can count as local in one cell and not in another, and one can be missed if it's weakly localised, above all in a gap, or if it lies mostly on a displaced neighbour. Under 1,000 cm⁻¹ HSE06's values, which come from its forces, are now and then rough. ", "definitions": "A local mode here lies outside the perfect crystal's phonon bands (over 1% above their top, or in a gap and 2.5% clear of them), and has at least 30% of its kinetic energy on the light atoms and their neighbours. The defect's other atoms may have modes of their own, which are given apart, and only where they were calculated and lie over 2% above the bands. The point group is that of the atoms within about 3 Å of the defect, to 0.05 Å. Modes that it makes degenerate are given as one, at their mean, since the cell's shape and its k-points can split them, and can lower the point group too. Wavenumbers are harmonic unless they're called anharmonic, and are for each element's commonest isotope. Whether a mode shows in infrared absorption or Raman scattering isn't calculated. A light atom's force constants and own wavenumbers are with every other atom held, along its three principal axes, and aren't lines of a spectrum. Its quartiles are those of the wavenumbers among which its kinetic energy along that axis is shared once all atoms move. Inside the host's bands these are rough, since they rest mostly on the perfect crystal's force constants, and are no sharp lines. A small v is a vacancy.", "structure_in_r²SCAN": {"shape": "One Si lies on a 4-fold site of C, with 1 N at 1.62 Å and 3 C at 1.73 to 1.81 Å. One N lies 0.53 Å from a 4-fold site of C, with 2 C at 1.38 Å and 1 Si at 1.62 Å. Those two atoms are 1.62 Å apart.", "point_group": "Cs", "atoms_Å": {"Si#1": "0.000 0.000 0.000", "N#2": "-0.630 1.349 -0.628", "C#3": "-1.608 1.896 0.175", "C#4": "0.174 1.885 -1.615", "C#5": "-0.860 -1.017 1.110", "C#6": "1.106 -1.026 -0.858", "C#7": "1.102 0.913 1.107"}, "largest_force_left_eV/Å": 0.002}, "electrons_in_r²SCAN": {"net_spin_μB": 0, "least_gap_within_one_spin_at_the_k_point_eV": 2.22, "energies_of_other_net_spins_above_it_unrelaxed_eV": {"2 μB": 2.25}}, "top_of_the_host's_phonon_bands_in_r²SCAN": "1349 cm⁻¹, from the force constants of a perfect cell of 216 sites.", "local_modes": [{"r²SCAN_wavenumber_cm⁻¹": 1434, "degeneracy": 1, "lies": "6% above the host's phonon bands", "shares_of_its_kinetic_energy": {"N#2": 0.47, "C#3": 0.26, "C#4": 0.2}, "moves_for_a_longest_of_1": {"N#2": "0.72 -0.07 -0.69", "C#3": "-0.54 0.44 0.39", "C#4": "-0.39 -0.35 0.47"}, "changes_of_bonds_with_those_moves": {"N#2–C#3": 1.73, "N#2–C#4": -1.58}, "direction_of_N#2's_move": "4° from a ⟨110⟩ direction", "isotopes_in_r²SCAN": [{"change": "¹⁵N in place of ¹⁴N at N#2", "wavenumber_cm⁻¹": 1412, "shift_cm⁻¹": -22.1}], "by_method_cm⁻¹": {"r²SCAN": 1434, "HSE06": 1476, "PBEsol": 1443, "RPBE": 1441}, "methods'_range_as_%_of_their_mean": 2.9}, {"r²SCAN_wavenumber_cm⁻¹": 1383, "degeneracy": 1, "lies": "3% above the host's phonon bands", "shares_of_its_kinetic_energy": {"N#2": 0.37, "C#4": 0.16, "C#3": 0.12, "Si#1": 0.05}, "moves_for_a_longest_of_1": {"Si#1": "0.10 -0.23 0.09", "N#2": "-0.18 0.94 -0.30", "C#3": "0.40 -0.46 0.08", "C#4": "0.02 -0.52 0.49", "C#5": "0.07 0.10 -0.08", "C#6": "-0.13 0.14 0.10"}, "changes_of_bonds_with_those_moves": {"N#2–C#3": -0.74, "N#2–C#4": -1.01, "Si#1–N#2": 1.24, "Si#1–C#5": -0.29, "Si#1–C#6": -0.37}, "direction_of_N#2's_move": "20° from a ⟨100⟩ direction", "isotopes_in_r²SCAN": [{"change": "¹⁵N in place of ¹⁴N at N#2", "wavenumber_cm⁻¹": 1368, "shift_cm⁻¹": -14.8}, {"change": "³⁰Si in place of ²⁸Si at Si#1", "wavenumber_cm⁻¹": 1381, "shift_cm⁻¹": -2.3}], "by_method_cm⁻¹": {"r²SCAN": 1383, "HSE06": 1401, "PBEsol": 1353, "RPBE": 1363}, "methods'_range_as_%_of_their_mean": 3.5}], "light_atoms_in_r²SCAN": [{"atom": "N#2", "neighbours_Å": {"C#3": 1.379, "C#4": 1.381, "Si#1": 1.616}, "principal_axes": [{"axis": "0.41 -0.91 0.11", "force_constant_eV/Å²": 67.2, "own_wavenumber_cm⁻¹": 1142, "quartiles_cm⁻¹": [840, 1270, 1380]}, {"axis": "0.63 0.20 -0.75", "force_constant_eV/Å²": 65.4, "own_wavenumber_cm⁻¹": 1127, "quartiles_cm⁻¹": [600, 1260, 1430]}, {"axis": "0.66 0.37 0.65", "force_constant_eV/Å²": 18.6, "own_wavenumber_cm⁻¹": 601, "quartiles_cm⁻¹": [440, 480, 610]}]}, {"atom": "Si#1", "neighbours_Å": {"N#2": 1.616, "C#5": 1.734, "C#6": 1.735, "C#7": 1.809}, "principal_axes": [{"axis": "-0.23 0.95 -0.23", "force_constant_eV/Å²": 67.0, "own_wavenumber_cm⁻¹": 807, "quartiles_cm⁻¹": [440, 600, 1040]}, {"axis": "0.71 0.00 -0.71", "force_constant_eV/Å²": 52.4, "own_wavenumber_cm⁻¹": 713, "quartiles_cm⁻¹": [440, 490, 780]}, {"axis": "-0.67 -0.32 -0.67", "force_constant_eV/Å²": 24.1, "own_wavenumber_cm⁻¹": 484, "quartiles_cm⁻¹": [200, 200, 460]}]}], "bonds_by_method_Å": {"mean from N#2 to C#3 and C#4": {"r²SCAN": 1.38, "HSE06": 1.378, "PBEsol": 1.38, "RPBE": 1.381}, "Si#1–N#2": {"r²SCAN": 1.616, "HSE06": 1.617, "PBEsol": 1.628, "RPBE": 1.625}}, "host_crystal": {"primitive_cell_Å": ["0.0000 1.7799 -1.7799", "-1.7799 -1.7799 0.0000", "0.0000 1.7799 1.7799"], "supercell_matrices": {"96 sites": [[2, 4, 4], [0, 4, 1], [-2, 0, 3]]}}, "run_times": ["r²SCAN relaxation, force constants and local modes, in VASP, in the small cell (96 atoms): 1,530 s on 16 vCPUs (AMD EPYC).", "HSE06 relaxation and displacements, in VASP, in the small cell (96 atoms): 1,382 s on 16 vCPUs (AMD EPYC).", "PBEsol relaxation and displacements, in VASP, in the small cell (96 atoms): 340 s on 16 vCPUs (AMD EPYC).", "RPBE relaxation and displacements, in VASP, in the small cell (96 atoms): 366 s on 16 vCPUs (Intel Xeon).", "r²SCAN single point at another spin, in VASP, in the small cell (96 atoms): 120 s on 16 vCPUs (Intel Xeon)."]}